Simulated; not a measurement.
{"formula": "FrCeZnSe3", "space_group": "Cmcm", "property": "magnetic ordering temperature, exchange couplings and magnons", "method": {"name": "r²SCAN+rVV10 fit to collinear orders' energies, with a classical Monte Carlo", "program": "The DFT code and UppASD 6.0.2", "known_error": "Our tests had too few crystals with such spins to give its error."}, "notes": ["The couplings are from the energies of collinear orders, with the relaxed crystal held. 12 runs were made, in cells of up to 24 atoms. The k-meshes have 12 to 24 points.", "The Curie–Weiss temperature is much rougher than an ordering temperature, and can have the wrong sign where couplings compete.", "With the same couplings, quantum spins S would have mean-field and Curie–Weiss temperatures (S + 1)/S times as large as these classical ones.", "The remaining notes are on the crystal's structure and ground state.", "Nearly all the compounds of Fr from which the hull is built are copies of like elements' compounds, so a missing competing phase is likelier than usual.", "r²SCAN leaves the 4f electron of trivalent Ce at the Fermi level, which can make an insulator a metal. A partly filled 4f shell has several states in r²SCAN, and a calculation can end in one that is up to 0.1 eV per atom above the lowest.", "r²SCAN+rVV10 can choose the wrong magnetic order, or give one to a crystal that really has none."], "caution": "Some of these results are doubtful; see the notes after them.", "values": {"neel_temperature_K": null}, "structure": {"cell": {"a": 4.275, "b": 16.035, "c": 11.327}, "sites": [["Fr", "4c", 0, 0.2607, 0.25], ["Ce", "4a", 0, 0, 0], ["Zn", "4c", 0, 0.5409, 0.25], ["Se", "4c", 0, 0.9485, 0.25], ["Se", "8f", 0, 0.3803, 0.5666]], "relaxed_in": "r²SCAN+rVV10", "starting_structure": "a guess, made by putting other elements into another crystal's structure, with its cell estimated from like compounds, by learned potentials and a fit to DFT's volumes"}, "ground_state": {"method": "r²SCAN+rVV10", "program": "dft", "energy_above_hull_meV_per_atom": 0, "magnetic_order": "antiferromagnetic"}, "notes_on_the_results": {"notes": ["Because of the f moments of Ce, none of the figures below is given as a value.", "They are fitted to E = −Σ J e·e over pairs of unit vectors, so a positive J favours parallel spins. There are 4 couplings, out to 8.3 Å, which take in those of longer bonds. Of the couplings, 2 are too small to tell from none, and taken as none. The model lacks a coupling between spins two steps apart along a row of neighbours, at 8.5 Å, which no order in a merely doubled cell can show. The fit misses the energies by 0.02 meV per spin, where those energies span 1.3 meV per spin. The spins are Ce 1.0 μB, by the orders' net moments. Spin–orbit coupling is left out, and the functional describes the f moments of Ce badly, so what follows may be far from the truth.", "The chief couplings in meV, each with the first atom's number of such neighbours and how their spins lie: Ce–Ce −0.34 (2 at 4.27 Å, opposed), −0.31 (2 at 5.66 Å, opposed).", "All of one atom's couplings add up to: Ce +1.28 meV. In such a sum each counts as positive where it favours this order. In the model, parallel spins lie 1.3 meV per spin above this order, with the structure held.", "In the model this order is stable against every small turn, so no spiral, canting or other order lies lower. But the coupling that the model lacks, two steps along a row, can turn such an order into a spiral, and usually lowers the ordering temperature. So a spiral isn't ruled out for the crystal.", "In a classical Monte Carlo (UppASD) it orders at 2.0 K, against 5.0 K in mean field. In one direction its order has next to no stiffness, since its layers or chains are hardly coupled or since couplings cancel, and a lone layer or chain of such spins never quite orders. So the Monte Carlo's figure is only an estimate: the temperature at which the order spreads across the finite sample that was simulated, or across one of its layers. Whether and where the real crystal orders would depend on its anisotropy and on quantum fluctuations, which are left out. The Curie–Weiss temperature is −5.0 K for these classical spins.", "Magnons, by UppASD's linear spin-wave theory without anisotropy: their band is 2.6 meV wide, and long waves travel at 1.5 km/s in the fastest direction. The long waves' speed in the slowest direction couldn't be settled.", "The remaining notes are on the crystal's structure and ground state.", "Beside the open 4f shell of trivalent Ce, the gap in r²SCAN+rVV10 usually opens at the 4f levels, and one of this size was typically a third of HSE06's in our tests."]}, "run_times": {"this_property": ["r²SCAN+rVV10 single point, 7 runs (24 atoms, spin-polarised): from 42 s to 3.1 min (both of those: 12 k-points) on 16 vCPUs, summing to 15 min.", "r²SCAN+rVV10 single point, 5 runs (spin-polarised): from 2.7 min (12 atoms, 24 k-points) to 10 min (24 atoms, 12 k-points) on 4 vCPUs (Intel Xeon), summing to 32 min.", "UppASD, classical Heisenberg Monte Carlo temperature scan with the model's ground state and spin waves (4 spins and 8 couplings per cell, supercells of some thousands of spins): 57 s on 16 vCPUs (AMD EPYC).", "Together these used 6.4 vCPU-hours."]}}